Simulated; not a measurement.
{"property": "how strain changes a point defect's energies", "host": "polar Hf0.5Zr0.5O2 with its cations ordered", "formula": "HfZrO4", "defect": "N on a site of O paired with Sr on a site of Hf", "symbol": "N_O–Sr_Hf", "method": "Plane-wave PAW DFT, in a supercell of 144 sites with one k-point away from Γ, Gaussian smearing of 0.01 eV and no symmetry, at 0 K and without vibrations, dispersion or spin–orbit coupling. Each charge starts from its own lowest site, structure and spin, which a search of many sites, rebonded shapes and random moves had found in r²SCAN and HSE06, without strain and with an older build. HSE06 relaxed the atoms to 0.005 eV/Å without strain, and to 0.01 at each strain of the series. DD-r²SCAN and r²SCAN each moved the atoms again, without strain. Each method has its own lattice and elastic constants, and its cutoff's middle is 510 eV in HSE06, 570 eV in DD-r²SCAN and 570 eV in r²SCAN. DD-r²SCAN is a dielectric-dependent global hybrid on r²SCAN, whose 20.5% of exact exchange is the inverse of r²SCAN's optical permittivity. Each relaxed cell was searched for lower electronic states, with an open shell's net spin held. A strained one starts from the unstrained structure and magnetic order, so another form may come lower under strain. Dipoles come from the stress less the perfect supercell's, averaged over the defect's own symmetry. Charged formation energies have Kumagai and Oba's correction, with r²SCAN's static permittivity and its slope in the strain. Their dipoles take the band edge's own slope, in place of the program's estimated offset.", "known_error": "Against measurements, and as a share of their mean size, HSE06 missed the volumes of 12 dopants in Si, Ge, GaAs and diamond by 20% on average, the pressure shifts of 16 levels in Si, Ge, GaAs and InP by 19%, and the traceless dipoles of 6 defects in Si and diamond by 26%, with every clear sign right. Most of those levels' shifts are largely the band's own. No other host was checked, and so no oxide or nitride.", "definitions": "Strain and stress are positive in tension. The conventional cell's a lies along x and its b in the plane of x and y, and tensors are listed as xx, yy, zz, yz, xz and xy. The elastic dipole is minus the formation energy's slope in the strain, with the atoms' chemical potentials fixed. The relaxation volume is that energy's slope in the pressure, where 1 Å³ is 6.24 meV/GPa. It's the crystal's change of volume at a fixed number of sites. An atom's listed neighbours are only its nearest, and may leave out bonds that are over about a tenth longer. A charged defect's values depend on where its electrons go, and have the Fermi level tied to the valence band's top unless they name the conduction band. Where a strain splits either edge, dipoles and slopes take its mean, while the series takes the highest valence state and the lowest conduction one. Under biaxial strain the crystal is a film on the named plane with a free face, and under uniaxial stress a bar along the named direction with free sides, both by linear elasticity. The values hold only for the printed form and its copies under the host's symmetry. Any form on an unlike site or along an unlike bond wasn't strained, though it can lie close in energy and have slopes of the other sign.", "notes": ["By the search it can also take the charge -3, -1, +3 and +6, at which it wasn't strained.", "All the methods share a supercell and k-point that needn't have the host's symmetry. Where an unpaired electron has nearly equal orbitals to choose from, that can pick one or turn the dipole."], "host_crystal": {"space_group": "Pc", "a_b_c_Å": {"HSE06": [5.256, 5.046, 5.072], "DD-r²SCAN": [5.242, 5.034, 5.059], "r²SCAN": [5.265, 5.051, 5.078]}, "β_in_HSE06_degrees": 90.2, "volume_per_atom_Å3": {"HSE06": 11.21, "DD-r²SCAN": 11.13, "r²SCAN": 11.25}, "bulk_modulus_GPa": {"HSE06": 215, "DD-r²SCAN": 227, "r²SCAN": 214}, "elastic_constants_in_HSE06_GPa": {"C11": 370, "C12": 141, "C13": 105, "C22": 415, "C23": 132, "C25": 3, "C33": 406, "C35": 3, "C44": 95, "C46": -2, "C55": 88, "C66": 130}, "band_gap_eV": {"HSE06": 5.63, "DD-r²SCAN": 6.36, "r²SCAN": 4.47}, "gap_under_pressure_meV_per_GPa": {"HSE06": 10.9, "DD-r²SCAN": 13.5, "r²SCAN": 13.0}, "dipole_to_add_per_unit_charge_for_the_conduction_band_in_HSE06_eV": [-0.3, 3.6, 4.3, 0.0, 0.6, 0.0]}, "states": [{"charge": 2, "net_spin_μB": 1, "structure_in_HSE06": {"point_group_within_0.04_Å": "1", "in_words": "One Sr has 6 O at 2.25 to 2.48 Å, 1 N at 2.52 Å and 1 O at 2.78 Å, and lies 0.25 Å from a site of Hf, which in the perfect crystal has 7 neighbours at a mean 2.15 Å. One N lies between the sites, with 2 O at 1.31 to 1.34 Å and 1 Zr at 2.23 Å. A site of O, which in the perfect crystal has 3 neighbours at a mean 2.11 Å, is empty, with 1 Sr at 1.88 Å, 1 Hf at 2.33 Å and 1 Zr at 2.43 Å from its middle. The host's other largest moves are O by 0.42 Å, Zr by 0.38 Å, Hf by 0.38 Å and O by 0.35 Å. The largest moments, in μB, are 0.49 on N, 0.18 on O and 0.17 on O.", "nearest_atoms_Å": ["N 0.81 0.88 -0.45", "Sr -0.07 -1.23 0.61", "O 1.84 0.07 -0.29", "O 1.24 2.15 -0.56", "O -1.40 2.38 -0.77", "Zr -0.29 1.35 -2.33", "O -1.39 -2.48 1.94", "Hf -2.64 1.44 0.64", "O -1.55 -2.46 -0.81", "O 0.81 -0.22 2.58", "O 1.33 -2.71 -0.79", "O 1.41 -2.73 1.90", "O -1.81 0.27 2.18", "Hf 3.06 1.52 0.77"]}, "Bader_charges_and_volumes_in_HSE06": "Sr +1.60 e and 14.7 Å³; N +0.11 e and 8.7 Å³; the perfect host's Hf +2.78 e and 9.7 Å³; the perfect host's O -1.38 e and 11.9 Å³; the perfect host's Zr +2.74 e and 9.8 Å³", "elastic_dipole_eV": {"HSE06": [27.3, 16.7, 28.6, 1.9, 5.6, 3.5], "DD-r²SCAN": [27.7, 16.3, 28.1, 1.6, 5.5, 3.4], "r²SCAN": [27.0, 16.5, 27.5, 1.5, 5.1, 3.3]}, "relaxation_volume_Å3": {"HSE06": 18.3, "DD-r²SCAN": 17.3, "r²SCAN": 18.0}, "relaxation_volume_with_the_Fermi_level_at_the_conduction_band_Å3": {"HSE06": 21.8, "DD-r²SCAN": 21.6, "r²SCAN": 22.1}, "slopes_of_the_formation_energy": {"meV_per_%_of_biaxial_strain": {"(0 0 1)": {"HSE06": -272, "DD-r²SCAN": -270, "r²SCAN": -270}}, "meV_per_%_of_strain_under_uniaxial_stress": {"[1 0 0]": {"HSE06": -178, "DD-r²SCAN": -179, "r²SCAN": -174}}}}, {"charge": 1, "net_spin_μB": 0, "structure_in_HSE06": {"point_group_within_0.1_Å": "1", "in_words": "One N lies between the sites, with 2 O at 1.43 to 1.45 Å and 1 Zr at 2.18 Å. One Sr has 6 O at 2.27 to 2.48 Å, 1 N at 2.41 Å and 1 O at 2.80 Å, and lies 0.24 Å from a site of Hf, which in the perfect crystal has 7 neighbours at a mean 2.15 Å. A site of O, which in the perfect crystal has 3 neighbours at a mean 2.11 Å, is empty, with 1 Sr at 1.89 Å, 1 Hf at 2.33 Å and 1 Zr at 2.39 Å from its middle. The host's other largest moves are O by 0.43 Å and O by 0.33 Å.", "nearest_atoms_Å": ["Sr -0.01 -1.23 0.56", "N 0.71 0.88 -0.36", "O 1.87 0.04 -0.45", "O 1.18 2.21 -0.68", "Zr -0.14 1.36 -2.32", "O -1.35 -2.49 1.87", "Hf -2.59 1.44 0.57", "O -1.51 -2.46 -0.87", "O 0.82 -0.27 2.60", "O 1.36 -2.73 -0.85", "O 1.45 -2.75 1.84", "O -1.79 0.27 2.12"]}, "Bader_charges_and_volumes_in_HSE06": "N -0.28 e and 9.7 Å³; Sr +1.60 e and 14.5 Å³", "elastic_dipole_eV": {"HSE06": [18.3, 14.5, 26.1, 0.7, 2.6, 1.5], "DD-r²SCAN": [19.1, 15.1, 26.6, 0.8, 2.6, 1.6], "r²SCAN": [18.6, 15.2, 26.0, 0.7, 2.3, 1.6]}, "relaxation_volume_Å3": {"HSE06": 14.8, "DD-r²SCAN": 14.5, "r²SCAN": 15.1}, "relaxation_volume_with_the_Fermi_level_at_the_conduction_band_Å3": {"HSE06": 16.5, "DD-r²SCAN": 16.6, "r²SCAN": 17.2}, "slopes_of_the_formation_energy": {"meV_per_%_of_biaxial_strain": {"(0 0 1)": {"HSE06": -175, "DD-r²SCAN": -181, "r²SCAN": -182}}, "meV_per_%_of_strain_under_uniaxial_stress": {"[1 0 0]": {"HSE06": -98, "DD-r²SCAN": -99, "r²SCAN": -96}}}}, {"charge": 0, "net_spin_μB": 1, "structure_in_HSE06": {"point_group_within_0.04_Å": "1", "in_words": "One N has 1 O at 1.37 Å, 1 Hf at 2.17 Å and 1 Zr at 2.18 Å, and lies 0.95 Å from a site of O, which in the perfect crystal has 3 neighbours at a mean 2.11 Å. One Sr has 6 O at 2.34 to 2.54 Å and 1 N at 2.70 Å, and lies 0.29 Å from a site of Hf, which in the perfect crystal has 7 neighbours at a mean 2.15 Å. The host's other largest moves are Hf by 0.62 Å, O by 0.37 Å and O by 0.33 Å. The largest moments, in μB, are 0.64 on N and 0.17 on O.", "nearest_atoms_Å": ["Sr 0.56 -1.15 0.42", "N -0.56 1.15 -0.44", "O -0.77 2.44 -0.83", "Hf -2.34 1.10 0.80", "Zr 0.51 1.36 -2.33", "O -0.81 -2.47 1.78", "O 2.54 -0.22 -0.46", "O 1.31 -0.30 2.54", "O -0.98 -2.48 -0.94", "O 1.89 -2.83 -0.90", "O 1.98 -2.77 1.77", "O -3.81 -0.16 2.00"]}, "Bader_charges_and_volumes_in_HSE06": "N -0.54 e and 11.2 Å³; Sr +1.61 e and 14.8 Å³", "elastic_dipole_eV": {"HSE06": [19.7, 19.6, 27.5, 1.6, -0.7, 1.7], "DD-r²SCAN": [20.8, 20.0, 28.1, 1.7, -1.1, 1.6], "r²SCAN": [20.2, 19.2, 27.1, 1.6, -0.9, 1.7]}, "relaxation_volume_Å3": {"HSE06": 16.6, "DD-r²SCAN": 16.3, "r²SCAN": 16.7}, "slopes_of_the_formation_energy": {"meV_per_%_of_biaxial_strain": {"(0 0 1)": {"HSE06": -233, "DD-r²SCAN": -239, "r²SCAN": -231}}, "meV_per_%_of_strain_under_uniaxial_stress": {"[1 0 0]": {"HSE06": -96, "DD-r²SCAN": -99, "r²SCAN": -97}}}}], "levels": [{"transition": "(+2/+1)", "above_the_valence_band_eV": {"HSE06": 1.59, "DD-r²SCAN": 1.91, "r²SCAN": 0.82}, "growth_of_its_distance_from_the_valence_band_meV_per_GPa": {"HSE06": -22, "DD-r²SCAN": -17, "r²SCAN": -18}, "growth_of_its_distance_from_the_conduction_band_meV_per_GPa": {"HSE06": 33, "DD-r²SCAN": 31, "r²SCAN": 31}}, {"transition": "(+1/0)", "above_the_valence_band_eV": {"HSE06": 2.18, "DD-r²SCAN": 2.36, "r²SCAN": 1.27}, "growth_of_its_distance_from_the_valence_band_meV_per_GPa": {"HSE06": 12, "DD-r²SCAN": 12, "r²SCAN": 10}, "growth_of_its_distance_from_the_conduction_band_meV_per_GPa": {"HSE06": -1, "DD-r²SCAN": 2, "r²SCAN": 3}}], "agreement_of_the_methods": "Each of the defect's volumes and slopes has 3 methods. Of the 14 that aren't close to zero, they agree on every sign, and their range is a median 3% of the largest size. They agree on the order of the charges' volumes.", "series_in_HSE06": {"hydrostatic_pressure": {"volume_change_%": [-1.5, 0.0, 1.5], "pressure_GPa": [3.38, 0.0, -3.06], "band_gap_eV": [5.668, 5.627, 5.598], "charge_+2": {"change_in_formation_energy_meV": [359, 0, -378], "the_same_at_the_conduction_band_meV": [442, 0, -435], "mean_distance_from_Sr_to_its_6_nearest_O_Å": [2.394, 2.407, 2.421], "mean_distance_from_N_to_its_2_nearest_O_Å": [1.327, 1.328, 1.328]}, "charge_+1": {"change_in_formation_energy_meV": [297, 0, -298], "the_same_at_the_conduction_band_meV": [338, 0, -327], "mean_distance_from_N_to_its_2_nearest_O_Å": [1.438, 1.44, 1.442], "mean_distance_from_Sr_to_its_6_nearest_O_Å": [2.402, 2.417, 2.432]}, "charge_0": {"change_in_formation_energy_meV": [338, 0, -332], "mean_distance_from_N_to_its_1_nearest_O_Å": [1.369, 1.369, 1.37], "mean_distance_from_Sr_to_its_6_nearest_O_Å": [2.423, 2.435, 2.447]}, "(+2/+1)_above_the_valence_band_eV": [1.53, 1.592, 1.672], "(+1/0)_above_the_valence_band_eV": [2.218, 2.178, 2.144]}, "biaxial_strain_on_(0 0 1)": {"strain_%": [-2.0, -1.0, 0.0, 1.0, 2.0], "stress_GPa": [-10.21, -4.89, 0.0, 4.36, 8.01], "volume_change_per_unit_strain": 1.42, "band_gap_eV": [5.648, 5.638, 5.627, 5.625, 5.643], "rise_of_the_valence_top_beyond_its_mean_slope_meV": [0, -1, 0, -4, -19], "charge_+2": {"change_in_formation_energy_meV": [514, 263, 0, -282, -585], "the_same_at_the_conduction_band_meV": [556, 286, 0, -286, -552], "mean_distance_from_Sr_to_its_6_nearest_O_Å": [2.384, 2.395, 2.407, 2.421, 2.436], "mean_distance_from_N_to_its_2_nearest_O_Å": [1.325, 1.326, 1.328, 1.329, 1.329]}, "charge_+1": {"change_in_formation_energy_meV": [329, 170, 0, -180, -370], "the_same_at_the_conduction_band_meV": [350, 181, 0, -182, -353], "mean_distance_from_N_to_its_2_nearest_O_Å": [1.433, 1.437, 1.44, 1.443, 1.446], "mean_distance_from_Sr_to_its_6_nearest_O_Å": [2.392, 2.404, 2.417, 2.431, 2.447]}, "charge_0": {"change_in_formation_energy_meV": [446, 229, 0, -232, -455], "mean_distance_from_N_to_its_1_nearest_O_Å": [1.368, 1.369, 1.369, 1.37, 1.369], "mean_distance_from_Sr_to_its_6_nearest_O_Å": [2.41, 2.422, 2.435, 2.448, 2.461]}, "(+2/+1)_above_the_valence_band_eV": [1.407, 1.499, 1.592, 1.694, 1.807], "(+1/0)_above_the_valence_band_eV": [2.295, 2.237, 2.178, 2.126, 2.092]}, "uniaxial_stress_along_[1 0 0]": {"strain_%": [-1.0, 0.0, 1.0], "stress_GPa": [-3.24, 0.0, 2.98], "volume_change_per_unit_strain": 0.55, "band_gap_eV": [5.607, 5.627, 5.648], "charge_+2": {"change_in_formation_energy_meV": [176, 0, -177], "the_same_at_the_conduction_band_meV": [137, 0, -135], "mean_distance_from_Sr_to_its_6_nearest_O_Å": [2.403, 2.407, 2.412], "mean_distance_from_N_to_its_2_nearest_O_Å": [1.328, 1.328, 1.327]}, "charge_+1": {"change_in_formation_energy_meV": [97, 0, -98], "the_same_at_the_conduction_band_meV": [77, 0, -77], "mean_distance_from_N_to_its_2_nearest_O_Å": [1.441, 1.44, 1.44], "mean_distance_from_Sr_to_its_6_nearest_O_Å": [2.412, 2.417, 2.422]}, "charge_0": {"change_in_formation_energy_meV": [95, 0, -95], "mean_distance_from_N_to_its_1_nearest_O_Å": [1.369, 1.369, 1.37], "mean_distance_from_Sr_to_its_6_nearest_O_Å": [2.431, 2.435, 2.439]}, "(+2/+1)_above_the_valence_band_eV": [1.513, 1.592, 1.671], "(+1/0)_above_the_valence_band_eV": [2.176, 2.178, 2.181]}}, "run_times": ["HSE06 relaxation and search for lower states of the perfect supercell, in the DFT code (144 atoms): 38 s on one H100.", "HSE06 relaxation and search for lower states, in the DFT code, 3 runs (144 atoms): 48 to 51 s each on one H100.", "HSE06 relaxations and searches for lower states under strain of the perfect supercell, in the DFT code, 2 runs (144 atoms): 71 to 140 s each on one H200.", "HSE06 relaxations and searches for lower states under strain of the perfect supercell, in the DFT code (144 atoms): 72 s on one H100.", "HSE06 relaxations and searches for lower states under strain, in the DFT code, 3 runs (144 atoms): 261 to 304 s each on one H100.", "DD-r²SCAN relaxation and search for lower states of the perfect supercell, in the DFT code (144 atoms): 51 s on one H100.", "DD-r²SCAN relaxation and search for lower states, in the DFT code, 3 runs (144 atoms): 50 to 67 s each on one H100.", "r²SCAN relaxation and search for lower states of the perfect supercell, in the DFT code (144 atoms): 185 s on 8 vCPUs (AMD EPYC).", "r²SCAN relaxation and search for lower states, in the DFT code, 3 runs (144 atoms): 420 to 597 s each on 8 vCPUs (AMD EPYC 9755)."]}